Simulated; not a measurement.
{"series": "Pairs of N on a site of C with a defect on a site of C in diamond, at the charge 0", "what_changes": "the partner", "about": "These values are gathered from the members' own records, and the series may have further members that aren't given here. A pair of members is compared in the methods that have both. The methods disagree on it if two put it in opposite orders, each by more than any stated margin, and it's otherwise too close to tell if one is within that margin. Signs are counted likewise. A percentage is null where the mean size is within the margin. Agreement between methods doesn't show that they're right.", "quantities": [{"quantity": "the relaxation volume, in Å³", "methods_and_checks": ["Plane-wave PAW DFT, from supercells' stresses, with each method on its own lattice. Against measurements, and as a share of their mean size, HSE06 missed the volumes of 12 dopants in Si, Ge, GaAs and diamond by 20% on average, the pressure shifts of 16 levels in Si, Ge, GaAs and InP by 19%, and the traceless dipoles of 6 defects in Si and diamond by 26%, with every clear sign right. Most of those levels' shifts are largely the band's own. No other host was checked, and so no oxide or nitride."], "members": [{"member": "Al on a site of C", "HSE06": 9.2, "DD-r²SCAN": 9.3, "r²SCAN": 9.5}, {"member": "As on a site of C", "HSE06": 12.2, "DD-r²SCAN": 12.3, "r²SCAN": 12.6}, {"member": "B on a site of C", "HSE06": 1.0, "DD-r²SCAN": 1.1, "r²SCAN": 1.1}, {"member": "Be on a site of C", "HSE06": 3.2, "DD-r²SCAN": 3.2, "r²SCAN": 3.3}, {"member": "Ge on a site of C", "HSE06": 12.2, "DD-r²SCAN": 12.3, "r²SCAN": 12.5}, {"member": "Mg on a site of C", "HSE06": 9.8, "DD-r²SCAN": 9.9, "r²SCAN": 10.1}, {"member": "N on a site of C", "HSE06": 1.3, "DD-r²SCAN": 1.3, "r²SCAN": 1.4}, {"member": "O on a site of C", "HSE06": 3.7, "DD-r²SCAN": 3.7, "r²SCAN": 3.8}, {"member": "Si on a site of C", "HSE06": 10.1, "DD-r²SCAN": 10.2, "r²SCAN": 10.4}, {"member": "Sn on a site of C", "HSE06": 17.7, "DD-r²SCAN": 17.9, "r²SCAN": 18.3}, {"member": "a vacancy of C", "HSE06": 0.1, "DD-r²SCAN": 0.2, "r²SCAN": 0.1, "HSEsol": -0.1}], "agreement": {"margin": 0.7, "all methods": {"on_each_member's_sign": {"agree": 10, "disagree": 0, "too_close_to_tell": 1}, "on_each_pair's_order": {"agree": 50, "disagree": 0, "too_close_to_tell": 5}}, "DD-r²SCAN against HSE06": {"on_each_member's_sign": {"agree": 10, "disagree": 0, "too_close_to_tell": 1}, "on_each_pair's_order": {"agree": 50, "disagree": 0, "too_close_to_tell": 5}, "mean_difference": 0.0818, "mean_absolute_difference_as_percent_of_the_mean_size": 1.1, "mean_absolute_difference_in_changes_between_members_as_percent_of_their_mean_size": 0.9}, "r²SCAN against HSE06": {"on_each_member's_sign": {"agree": 10, "disagree": 0, "too_close_to_tell": 1}, "on_each_pair's_order": {"agree": 50, "disagree": 0, "too_close_to_tell": 5}, "mean_difference": 0.236, "mean_absolute_difference_as_percent_of_the_mean_size": 3.2, "mean_absolute_difference_in_changes_between_members_as_percent_of_their_mean_size": 2.9}}}]}